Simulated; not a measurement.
{"reaction": "TiCl4 + HCOOH → Ti(HCOO)Cl3 + HCl", "what": "Protolysis in the gas: the HCOO of HCOOH takes the place of Cl on Ti, and that leaves with its H.", "abbreviations": {"HCOO": "formate"}, "about": "One reaction of two uncharged molecules in the gas. The first is a precursor for atomic layer or chemical vapour deposition, a fragment of one or the product of its earlier exchanges, and the other a co-reactant, etchant, by-product or radical that it may meet. Such reactions run where doses overlap, and are only analogues of those on a surface. The reaction was listed by rule, so the same pair may react faster in another way, and its molecules may never have been made. Each is taken as a monomer, though some, such as BH3 and many of Al's, dimerise. Formulas show which atoms are joined, and no multiple bonds.", "method": {"program": "PySCF 2.15.1, in Gaussian basis sets with density fitting. Elements beyond Kr have scalar-relativistic core potentials, and lighter ones no relativity.", "search": "The learned potential OrbMol-v2 searched each molecule's shapes, conformers and spins. It sought the path from random guesses with the bonds half made, and by drawing the free molecules together, and followed each saddle down on both sides. Isomers of one complex are taken to interconvert freely.", "structures": "The lowest few forms of each molecule and the lowest path's saddles were relaxed in ωB97X-D3(BJ), in def2-TZVP with def2-SVP on C and H. So were that path's intermediates, and the reactants' complex and the deepest one where the potential binds them by over 34 kJ/mol, in one whole spin. That functional also gave the harmonic vibrations (by finite differences), the dipoles, the Mayer bond orders and the Hirshfeld charges, whose free atoms are spherical, spin-restricted Hartree–Fock ones.", "energies": "Single points on those structures in def2-TZVPD, with no counterpoise correction. ωB97M-V is the main method, and each molecule has the spin that is lowest in it. Open shells are unrestricted, and so is a singlet saddle, pair's complex or molecule with a partly filled d shell, where ωB97X-D3(BJ) finds that lower. Those states were tested for stability only in that functional, from which the others start. The d⁰ molecules of Cr, Ru and Os were tested too, unless a doubt says otherwise, but are taken as open shells only where all four functionals prefer that by 8 kJ/mol or more, since exact exchange favours it. Other singlet molecules are restricted and untested. r²SCAN has no exact exchange, and usually puts barriers too low. Spin–orbit coupling is left out, but for the levels of free O, OH and halogen atoms, which are from separate first-order PBE0 runs in our DFT code.", "CCSD(T)": "On restricted Hartree–Fock orbitals with a frozen core, in def2-TZVPP, plus MP2's change on going to def2-QZVPP. It isn't extrapolated to a complete basis. Transition metals' outer s and p shells, and the d shells of Ga to Br and In to I, are correlated in these valence bases with no counterpoise correction, which overbinds their saddles and complexes (by up to 26 kJ/mol, or 39%, in a few tests in MP2).", "thermal_terms": "Ideal gases at 1 bar, of rigid rotors with unscaled harmonic vibrations, each in one conformer. The entropy of modes under about 100 cm⁻¹ is damped by Grimme's formula. All the methods share these terms."}, "known_errors": ["Against measurements on small molecules, ωB97M-V missed three of our five marks. Its reaction enthalpies are off by 7 kJ/mol on average (8%) in 27 cases with no transition metal, which passed, and by 20 (24%) in 14 with one, which missed. Its 16 rates of abstraction are off threefold on average, which passed. Its 12 other rates are off twentyfold, and their changes between like cases by 106%, which missed. The worst are its only two of transition metals: Ti(NMe2)4 with NH3 is ten million times too slow, for no known reason, and Fe(CO)4 with H2, which changes spin, 20,000 times too fast. Its 20 activation energies are off by 7 kJ/mol (42%), which missed. In that order CCSD(T), which lacks that Ti case, is off by 6%, 16%, elevenfold, eightfold and 21%. Four more cases have no calculated rate. Nearly all the rates are of silanes and germanes, and none is of Mo, W, Ru, Rh or Ir, nor of an exchange between centres, a silylation, an addition to an oxo or a transfer of O.", "In 47 random cases with a rate, most of them small, a separate search from other random starts gave one over ten times higher in 1 (2%), by 300,000 times, and over ten times lower in 2.", "DFT refines only the potential's lowest saddle for a stage, unless that fails. "], "molecules": {"TiCl4": {"spin": "singlet", "reacting_bonds": ["Ti–Cl 2.16 Å, order 1.20"], "dipole_D": 0.0, "symmetry_number": 12}, "HCOOH": {"spin": "singlet", "reacting_bonds": ["H–O 0.97 Å, order 0.95"], "dipole_D": 1.52, "symmetry_number": 1}, "Ti(HCOO)Cl3": {"spin": "singlet", "reacting_bonds": ["Ti–O 2.00 Å, order 0.67; summed over that group's 2 donor atoms, 1.17"], "dipole_D": 2.71, "symmetry_number": 1}, "HCl": {"spin": "singlet", "reacting_bonds": ["H–Cl 1.28 Å, order 0.99"], "dipole_D": 1.26, "symmetry_number": 1}}, "reaction_enthalpy_at_298_K_kJ_mol": {"ωB97M-V": 17.6, "PW6B95-D3(BJ)": 22.2, "PBE0-D3(BJ)": 25.4, "r²SCAN-D4": 18.9, "CCSD(T)": 16.0, "range": "9.4 kJ/mol, 47% of their mean size", "signs": "agree"}, "of_which_zero_point_kJ_mol": -11.8, "reaction_entropy_at_298_K_J_mol_K": -9.0, "ωB97M-V_reaction_free_energy_at_1_bar_kJ_mol": {"100 °C": 21.2, "200 °C": 22.3, "300 °C": 23.2, "400 °C": 24.1}, "paths": [{"whole_spin": "singlet", "tries": 192, "path": "The lowest found, which DFT didn't confirm whole, so it has no rate. A lower one may exist.", "stages": [{"no_saddle_in_DFT": "The potential has one between the reactants' complex and the products' complex. DFT converged one from it, but its descents didn't reach those minima.", "electronic_energy_of_the_potentials_saddle_over_the_free_reactants_kJ_mol": {"ωB97M-V": 18.9, "PW6B95-D3(BJ)": 19.3, "PBE0-D3(BJ)": 15.2, "r²SCAN-D4": 10.2, "range": "9.1 kJ/mol, 57% of their mean size", "signs": "agree"}}], "lowest_complexes_found": [{"what": "the reactants' complex", "enthalpy_over_the_free_reactants_at_298_K_kJ_mol": {"ωB97M-V": -36.9, "PW6B95-D3(BJ)": -35.5, "PBE0-D3(BJ)": -37.1, "r²SCAN-D4": -39.4, "range": "3.9 kJ/mol, 10% of their mean size", "signs": "agree"}, "entropy_at_298_K_J_mol_K": -149.8, "parting": ["Ti–Cl 2.25 Å, order 0.94", "H–O 0.99 Å, order 0.89"], "forming": ["Ti–O 2.22 Å, order 0.28", "H–Cl 2.11 Å, order 0.14"], "charge_on_the_first_reactants_atoms_e": -0.17}]}], "run_times": ["search over shapes, conformers and spins, with the learned potential OrbMol-v2, 4 runs (2 to 8 atoms): 10 to 36 s each on 4 vCPUs (AMD EPYC, Intel Xeon).", "ωB97X-D3(BJ) relaxations and vibrations, and single points in four functionals, in PySCF, 2 runs (5 to 8 atoms): 186 to 829 s each on 8 vCPUs (AMD EPYC).", "ωB97X-D3(BJ) relaxations and vibrations, and single points in four functionals, in PySCF, 2 runs (2 to 5 atoms): 8 to 63 s each on 4 vCPUs (AMD EPYC).", "search for a reaction's path, with the learned potential OrbMol-v2, 2 runs (10 atoms): 241 to 405 s each on 16 vCPUs (AMD EPYC).", "ωB97X-D3(BJ) saddle search and vibrations, and single points in four functionals, in PySCF (10 atoms): 6,147 s on 8 vCPUs (AMD EPYC).", "ωB97X-D3(BJ) relaxation of a complex, its vibrations, and single points in four functionals, in PySCF (10 atoms): 849 s on 8 vCPUs (AMD EPYC).", "CCSD(T) in a triple-zeta basis, and MP2 in that and a quadruple-zeta one, in PySCF (5 atoms): 423 s on 8 vCPUs (AMD EPYC).", "CCSD(T) in a triple-zeta basis, and MP2 in that and a quadruple-zeta one, in PySCF, 2 runs (2 to 5 atoms): 4 to 26 s each on 4 vCPUs (AMD EPYC).", "CCSD(T) in a triple-zeta basis, and MP2 in that and a quadruple-zeta one, in PySCF (8 atoms): 1,530 s on 16 vCPUs (AMD EPYC)."]}